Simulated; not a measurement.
{"formula": "La4Pt7", "space_group": "C222", "property": "plasma frequency and Fermi velocity", "method": {"name": "r²SCAN", "program": "The DFT code and BoltzTraP2 26.3.1", "known_error": "In our tests on 28 metals, its plasma frequencies missed the measured ones by 13% in the median and were mostly too high, most of all in the magnets Fe and FeSn, at 1.7 and 2.6 times the measured."}, "notes": ["BoltzTraP2 interpolated the bands from 375 irreducible k-points. The sums over the Fermi surface are at 300 K, without spin–orbit coupling. The plasma frequency is Drude's, unscreened. All electrons are taken to have one mean free path λ, which isn't calculated. Correlations that make electrons heavier are left out."], "values": {"plasma_frequency_eV": 2.44, "rms_fermi_velocity_1e5_m_per_s": 3.15, "resistivity_times_mean_free_path_1e-16_ohm_m2": 27.8, "lowest_plasma_frequency_eV": 2.08, "highest_plasma_frequency_eV": 2.87, "resistivity_times_mean_free_path_along_best_axis_1e-16_ohm_m2": 19.1, "resistivity_times_mean_free_path_along_worst_axis_1e-16_ohm_m2": 38.6}, "structure": {"cell": {"a": 5.795, "b": 14.642, "c": 5.837}, "sites": [["La", "2a", 0, 0, 0], ["La", "2c", 0.5, 0, 0.5], ["La", "4k", 0.25, 0.25, 0.7196], ["Pt", "2b", 0, 0.5, 0], ["Pt", "4h", 0, 0.0957, 0.5], ["Pt", "8l", 0.1822, 0.3427, 0.1791]], "relaxed_in": "r²SCAN", "starting_structure": "a guess, made by putting other elements into another crystal's structure, and relaxing or resizing it with learned potentials"}, "ground_state": {"method": "r²SCAN", "program": "dft", "energy_above_hull_meV_per_atom": 2, "magnetic_order": "none"}, "notes_on_the_results": {"notes": ["The plasma frequency is 2.87 eV along b, 2.30 along a and 2.08 along c, with a root mean square of 2.44. On their own k-mesh, these sums have 0.52 states per eV and atom at the Fermi level.", "The resistivity times λ is 19.1 × 10⁻¹⁶ Ω m² along b, 33.8 along a and 38.6 along c, with a harmonic mean of 27.8."]}, "run_times": {"this_property": ["r²SCAN single point with band energies, 5 runs (11 atoms, 200 k-points): from 15 s (bands at 62 k-points) to 53 s (bands at 320 k-points) on 16 vCPUs (AMD EPYC), summing to 3.3 min.", "BoltzTraP2, band interpolation and Boltzmann transport, 3 runs (11 atoms, 4 bands): from 2 s (156 irreducible k-points) to 4 s (375 irreducible k-points) on 4 vCPUs (AMD EPYC), summing to 9 s.", "Together these used 53 vCPU-minutes."]}}